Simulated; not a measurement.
{"series": "Wet etching by OH⁻ with N(CH₃)₄⁺, with 3 further water molecules: Ge–GeH₃, with H or GeH₃ on the centre", "what_changes": "the number of GeH₃ groups on the centre", "about": "These values are gathered from the members' own records, and the series may have further members that aren't given here. A pair of members is compared in the methods that have both. The methods disagree on it if two put it in opposite orders, each by more than any stated margin, and it's otherwise too close to tell if one is within that margin. Signs are counted likewise. A percentage is null where the mean size is within the margin. Agreement between methods doesn't show that they're right.", "quantities": [{"quantity": "the free-energy barrier at 25 °C, in kJ/mol, as the largest rise from the separate reactants, their complex or an intermediate", "methods_and_checks": ["Each cluster is a free molecule, whose name gives the bond that breaks after a dash, or as atoms 1 and 2 of its SMILES, and one step's rate isn't a film's etch rate. The functionals' values are def2-TZVPD single points by PySCF 2.15.1, in SMD water unless another continuum is named, on B3LYP-D4's structures, which a learned potential proposed, and with B3LYP-D4's vibrations. Any CCSD(T) is Psi4 1.11's DLPNO, with MP2's correction to the basis limit and ωB97M-V's solvation. The separate reactants are the cluster alone, and the etchant with its waters, each at 1 mol/L but for water, which is pure. Every method's barrier is along the path whose top is the lowest found by ωB97M-V, though it may start from a minimum beside that path, and every method's highest free energy is on that same path, which needn't be the lowest by the other methods. These calculations missed their check against measurements. ωB97M-V's barriers are 13 kJ/mol (17%) off on average for molecules in water, and order 49 of 53 clearly different pairs rightly, but its differences are about as far off as the measured ones are large. Against films' etch rates it's 27 kJ/mol (30%) off for Si, Ge and their compounds, and 44 (54%) too low for metals' oxides. It orders only 24 of 35 clear pairs of films rightly, and wrongly makes nitride faster than silica in dilute HF, and Ge slower than Si in H₂O₂.", "Water's own path also runs in such a bath, so a barrier above water's doesn't mean that this etchant slows the step.", "The etchant's parts start together, and the cost of bringing them together from a dilute bath is left out."], "members": [{"member": "GeH₃–GeH₃", "note": "Direct. Its zero leaves out the coming together of C₄H₁₂N⁺ and OH⁻ from a dilute bath, whose free energy is +6 kJ/mol by ωB97M-V at 1 mol/L, from three waters round each. Its record lists a doubt.", "ωB97M-V": 99.8, "PBE0-D3(BJ)": 96.1, "r²SCAN-D4": 89.5, "LC-ωPBE-D3(BJ)": 106.5, "ωB97M-V in C-PCM": 89.5}, {"member": "GeH₂(GeH₃)–GeH₃", "note": "Direct. Its zero leaves out the coming together of C₄H₁₂N⁺ and OH⁻ from a dilute bath, whose free energy is +6 kJ/mol by ωB97M-V at 1 mol/L, from three waters round each.", "ωB97M-V": 100.5, "PBE0-D3(BJ)": 96.7, "r²SCAN-D4": 95.7, "LC-ωPBE-D3(BJ)": 107.2, "ωB97M-V in C-PCM": 94.0}, {"member": "GeH(GeH₃)₂–GeH₃", "note": "Direct. Its zero leaves out the coming together of C₄H₁₂N⁺ and OH⁻ from a dilute bath, whose free energy is +6 kJ/mol by ωB97M-V at 1 mol/L, from three waters round each.", "ωB97M-V": 103.8, "PBE0-D3(BJ)": 100.9, "r²SCAN-D4": 96.0, "LC-ωPBE-D3(BJ)": 110.3, "ωB97M-V in C-PCM": 97.2}, {"member": "Ge(GeH₃)₃–GeH₃", "note": "Direct. Its zero leaves out the coming together of C₄H₁₂N⁺ and OH⁻ from a dilute bath, whose free energy is +6 kJ/mol by ωB97M-V at 1 mol/L, from three waters round each.", "ωB97M-V": 110.1, "PBE0-D3(BJ)": 106.8, "r²SCAN-D4": 105.3, "LC-ωPBE-D3(BJ)": 118.0, "ωB97M-V in C-PCM": 106.9}], "agreement": {"margin": 4.0, "all methods": {"on_each_member's_sign": {"agree": 4, "disagree": 0}, "on_each_pair's_order": {"agree": 3, "disagree": 0, "too_close_to_tell": 3}}, "PBE0-D3(BJ) against ωB97M-V": {"on_each_member's_sign": {"agree": 4, "disagree": 0}, "on_each_pair's_order": {"agree": 3, "disagree": 0, "too_close_to_tell": 3}, "mean_difference": -3.42, "mean_absolute_difference_as_percent_of_the_mean_size": 3.3, "mean_absolute_difference_in_changes_between_members_as_percent_of_their_mean_size": 9.1}, "r²SCAN-D4 against ωB97M-V": {"on_each_member's_sign": {"agree": 4, "disagree": 0}, "on_each_pair's_order": {"agree": 3, "disagree": 0, "too_close_to_tell": 3}, "mean_difference": -6.92, "mean_absolute_difference_as_percent_of_the_mean_size": 6.7, "mean_absolute_difference_in_changes_between_members_as_percent_of_their_mean_size": 57.0}, "LC-ωPBE-D3(BJ) against ωB97M-V": {"on_each_member's_sign": {"agree": 4, "disagree": 0}, "on_each_pair's_order": {"agree": 3, "disagree": 0, "too_close_to_tell": 3}, "mean_difference": 6.95, "mean_absolute_difference_as_percent_of_the_mean_size": 6.7, "mean_absolute_difference_in_changes_between_members_as_percent_of_their_mean_size": 12.3}, "ωB97M-V in C-PCM against ωB97M-V": {"on_each_member's_sign": {"agree": 4, "disagree": 0}, "on_each_pair's_order": {"agree": 3, "disagree": 0, "too_close_to_tell": 3}, "mean_difference": -6.65, "mean_absolute_difference_as_percent_of_the_mean_size": 6.4, "mean_absolute_difference_in_changes_between_members_as_percent_of_their_mean_size": 62.6}}}, {"quantity": "the path's highest free energy above the separate reactants at 25 °C, in kJ/mol", "methods_and_checks": ["Each cluster is a free molecule, whose name gives the bond that breaks after a dash, or as atoms 1 and 2 of its SMILES, and one step's rate isn't a film's etch rate. The functionals' values are def2-TZVPD single points by PySCF 2.15.1, in SMD water unless another continuum is named, on B3LYP-D4's structures, which a learned potential proposed, and with B3LYP-D4's vibrations. Any CCSD(T) is Psi4 1.11's DLPNO, with MP2's correction to the basis limit and ωB97M-V's solvation. The separate reactants are the cluster alone, and the etchant with its waters, each at 1 mol/L but for water, which is pure. Every method's barrier is along the path whose top is the lowest found by ωB97M-V, though it may start from a minimum beside that path, and every method's highest free energy is on that same path, which needn't be the lowest by the other methods. These calculations missed their check against measurements. ωB97M-V's barriers are 13 kJ/mol (17%) off on average for molecules in water, and order 49 of 53 clearly different pairs rightly, but its differences are about as far off as the measured ones are large. Against films' etch rates it's 27 kJ/mol (30%) off for Si, Ge and their compounds, and 44 (54%) too low for metals' oxides. It orders only 24 of 35 clear pairs of films rightly, and wrongly makes nitride faster than silica in dilute HF, and Ge slower than Si in H₂O₂.", "Water's own path also runs in such a bath, so a barrier above water's doesn't mean that this etchant slows the step.", "The etchant's parts start together, and the cost of bringing them together from a dilute bath is left out."], "members": [{"member": "GeH₃–GeH₃", "ωB97M-V": 99.8, "PBE0-D3(BJ)": 96.1, "r²SCAN-D4": 89.5, "LC-ωPBE-D3(BJ)": 106.5, "ωB97M-V in C-PCM": 89.5}, {"member": "GeH₂(GeH₃)–GeH₃", "ωB97M-V": 100.5, "PBE0-D3(BJ)": 96.7, "r²SCAN-D4": 95.7, "LC-ωPBE-D3(BJ)": 107.2, "ωB97M-V in C-PCM": 94.0}, {"member": "GeH(GeH₃)₂–GeH₃", "ωB97M-V": 103.8, "PBE0-D3(BJ)": 100.9, "r²SCAN-D4": 96.0, "LC-ωPBE-D3(BJ)": 110.3, "ωB97M-V in C-PCM": 97.2}, {"member": "Ge(GeH₃)₃–GeH₃", "ωB97M-V": 110.1, "PBE0-D3(BJ)": 106.8, "r²SCAN-D4": 105.3, "LC-ωPBE-D3(BJ)": 118.0, "ωB97M-V in C-PCM": 106.9}], "agreement": {"margin": 4.0, "all methods": {"on_each_member's_sign": {"agree": 4, "disagree": 0}, "on_each_pair's_order": {"agree": 3, "disagree": 0, "too_close_to_tell": 3}}, "PBE0-D3(BJ) against ωB97M-V": {"on_each_member's_sign": {"agree": 4, "disagree": 0}, "on_each_pair's_order": {"agree": 3, "disagree": 0, "too_close_to_tell": 3}, "mean_difference": -3.42, "mean_absolute_difference_as_percent_of_the_mean_size": 3.3, "mean_absolute_difference_in_changes_between_members_as_percent_of_their_mean_size": 9.1}, "r²SCAN-D4 against ωB97M-V": {"on_each_member's_sign": {"agree": 4, "disagree": 0}, "on_each_pair's_order": {"agree": 3, "disagree": 0, "too_close_to_tell": 3}, "mean_difference": -6.92, "mean_absolute_difference_as_percent_of_the_mean_size": 6.7, "mean_absolute_difference_in_changes_between_members_as_percent_of_their_mean_size": 57.0}, "LC-ωPBE-D3(BJ) against ωB97M-V": {"on_each_member's_sign": {"agree": 4, "disagree": 0}, "on_each_pair's_order": {"agree": 3, "disagree": 0, "too_close_to_tell": 3}, "mean_difference": 6.95, "mean_absolute_difference_as_percent_of_the_mean_size": 6.7, "mean_absolute_difference_in_changes_between_members_as_percent_of_their_mean_size": 12.3}, "ωB97M-V in C-PCM against ωB97M-V": {"on_each_member's_sign": {"agree": 4, "disagree": 0}, "on_each_pair's_order": {"agree": 3, "disagree": 0, "too_close_to_tell": 3}, "mean_difference": -6.65, "mean_absolute_difference_as_percent_of_the_mean_size": 6.4, "mean_absolute_difference_in_changes_between_members_as_percent_of_their_mean_size": 62.6}}}]}